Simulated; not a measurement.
{"formula": "TcPO5", "space_group": "C2/c", "property": "effective masses", "method": {"name": "r²SCAN without spin–orbit coupling or phonons, as the bare bands' conductivity masses, averaged over each edge's carriers at 300 K", "program": "The DFT code and BoltzTraP2 26.3.1"}, "notes": ["A carrier's mass is the harmonic mean over directions.", "The distance to the next band is the least at one k-point, among the states within 0.1 eV of the edge.", "The moments are held in their order, which a real crystal may have lost at 300 K. Another order, even of nearly the same energy, can halve or double a heavy mass.", "Coordinates of k are in the reciprocal axes of the conventional cell.", "The remaining notes are on the crystal's structure and ground state.", "r²SCAN can choose the wrong magnetic order, or give one to a crystal that really has none."], "caution": "Some of these results are doubtful; see the notes after them.", "values": {"electron_mass_mₑ": 3.9, "electron_masses_by_direction_mₑ": {"at 32° from [10−1]": 2.7, "along b": 4.2, "at 12° from [101]": 5.8}, "electron_density_of_states_mass_mₑ": 4.3, "effective_density_of_conduction_states_at_300_K_per_cm3": 2.3e+20, "conduction_bottom_at": "near k = (0.84, 0.06, −0.04)", "distance_to_the_next_conduction_band_of_its_spin_eV": 0.01, "hole_mass_mₑ": 1.9, "hole_masses_by_direction_mₑ": {"along c": 0.65, "along b": 29, "along a": 30}, "hole_density_of_states_mass_mₑ": 5.7, "effective_density_of_valence_states_at_300_K_per_cm3": 3.4e+20, "valence_top_at": "zone-boundary point k = (0, 1, 0.5)", "distance_to_the_next_valence_band_of_its_spin_eV": 0.0}, "structure": {"cell": {"a": 12.175, "b": 12.625, "c": 5.215, "beta": 89.93}, "sites": [["Tc", "8f", 0.1485, 0.0968, 0.2525], ["P", "8f", 0.1182, 0.2717, 0.7748], ["O", "4e", 0, 0.077, 0.25], ["O", "4e", 0, 0.6745, 0.25], ["O", "8f", 0.1268, 0.1852, 0.5786], ["O", "8f", 0.129, 0.2325, 0.0497], ["O", "8f", 0.1694, 0.0187, 0.965], ["O", "8f", 0.1942, 0.3655, 0.7251]], "relaxed_in": "r²SCAN", "starting_structure": "a guess, made by putting other elements into another crystal's structure, and relaxing or resizing it with learned potentials"}, "ground_state": {"method": "r²SCAN", "program": "dft", "energy_above_hull_meV_per_atom": 0, "magnetic_order": "antiferromagnetic"}, "notes_on_the_results": {"notes": ["HSE06 puts the valence top at zone-boundary point k = (0.5, 0.5, 0.5), so the holes' masses may differ from these.", "The gap of these bands, 0.20 eV, is well under HSE06's, 1.22, but HSE06 can overstate the gaps of such compounds, so either may be the nearer.", "The real crystal may be a metal, without these band edges.", "The remaining notes are on the crystal's structure and ground state.", "Without a U, the gap in r²SCAN of a compound with moments on an open d shell can be several times too narrow."], "on_the_method": {"known_error": "We have no test on magnets or on bands as narrow as its electrons', whose masses depend strongly on the functional, and whose real carriers often hop as small polarons."}}, "run_times": {"this_property": ["r²SCAN single point with band energies, 6 runs (28 atoms, 90 k-points, spin-polarised): from 43 s (bands at 1 k-point) to 4.1 min (bands at 320 k-points) on 16 vCPUs (Intel Xeon), summing to 14 min.", "BoltzTraP2, band interpolation and Boltzmann transport (28 atoms, 12 bands, 541 irreducible k-points): 5 s on 4 vCPUs (AMD EPYC).", "Together these used 3.8 vCPU-hours."]}}